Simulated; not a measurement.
{"series": "The ideal strength of LiNbO3-type crystals in shear on (1 1 -2 0) along [1 -1 0 0]", "what_changes": "the crystal", "about": "These values are gathered from the members' own records, and the series may have further members that aren't given here. A pair of members is compared in the methods that have both. The methods disagree on it if two put it in opposite orders, each by more than any stated margin, and it's otherwise too close to tell if one is within that margin. Signs are counted likewise. A percentage is null where the mean size is within the margin. Agreement between methods doesn't show that they're right.", "quantities": [{"quantity": "the peak stress, in GPa", "methods_and_checks": ["The ideal strength is the first peak of the true stress against the engineering strain, along a path that keeps the cell's periodicity and the symmetry that the load leaves. It is an upper bound for a crystal with no defects, and real ones usually fail far below it. Each functional followed its own path in VASP 6.6.1 (a patched build), but any value of HSE06's is an estimate from a single point. On the cases calculated so far, the main method missed its check against published measurements, most of them taken from abstracts or at second hand: a crystal's lowest limit in shear differed from the stress at an indenter's first pop-in by 38% (1.9 GPa) at the median of 22 crystals, and was the higher in 12, and the order was right in 83% of the pairs whose measurements differ by over 30%."], "members": [{"member": "LiNbO3-type LiNbO3", "r2SCAN": 9.11, "PBEsol": 9.0, "RPBE": 4.57, "HSE06": 8.22}, {"member": "LiNbO3-type LiTaO3", "note": "In r²SCAN the path becomes unstable at about 17.2% strain and 11.8 GPa, which is 99% of its highest stress, by a long elastic wave that runs along about (0, 0.4, 0.9) in x, y and z and moves the atoms along (0.9, 0.3, 0.3). Beyond that the crystal would leave this path. It may fail there, or turn into a less symmetric form that carries more, which wasn't followed.", "r2SCAN": 11.9, "PBEsol": 11.5, "RPBE": 6.87, "HSE06": 11.1}], "agreement": {"margin": 0.2, "all methods": {"on_each_member's_sign": {"agree": 2, "disagree": 0}, "on_each_pair's_order": {"agree": 1, "disagree": 0}}, "PBEsol against r2SCAN": {"on_each_member's_sign": {"agree": 2, "disagree": 0}, "on_each_pair's_order": {"agree": 1, "disagree": 0}, "mean_difference": -0.255, "mean_absolute_difference_as_percent_of_the_mean_size": 2.4, "mean_absolute_difference_in_changes_between_members_as_percent_of_their_mean_size": 10.4}, "RPBE against r2SCAN": {"on_each_member's_sign": {"agree": 2, "disagree": 0}, "on_each_pair's_order": {"agree": 1, "disagree": 0}, "mean_difference": -4.79, "mean_absolute_difference_as_percent_of_the_mean_size": 45.5, "mean_absolute_difference_in_changes_between_members_as_percent_of_their_mean_size": 17.6}, "HSE06 against r2SCAN": {"on_each_member's_sign": {"agree": 2, "disagree": 0}, "on_each_pair's_order": {"agree": 1, "disagree": 0}, "mean_difference": -0.845, "mean_absolute_difference_as_percent_of_the_mean_size": 8.0, "mean_absolute_difference_in_changes_between_members_as_percent_of_their_mean_size": 3.2}}}, {"quantity": "the strain at the peak, in per cent", "methods_and_checks": ["The ideal strength is the first peak of the true stress against the engineering strain, along a path that keeps the cell's periodicity and the symmetry that the load leaves. It is an upper bound for a crystal with no defects, and real ones usually fail far below it. Each functional followed its own path in VASP 6.6.1 (a patched build), but any value of HSE06's is an estimate from a single point. On the cases calculated so far, the main method missed its check against published measurements, most of them taken from abstracts or at second hand: a crystal's lowest limit in shear differed from the stress at an indenter's first pop-in by 38% (1.9 GPa) at the median of 22 crystals, and was the higher in 12, and the order was right in 83% of the pairs whose measurements differ by over 30%."], "members": [{"member": "LiNbO3-type LiNbO3", "r2SCAN": 17.5, "PBEsol": 17.5, "RPBE": 14.4}, {"member": "LiNbO3-type LiTaO3", "note": "In r²SCAN the path becomes unstable at about 17.2% strain and 11.8 GPa, which is 99% of its highest stress, by a long elastic wave that runs along about (0, 0.4, 0.9) in x, y and z and moves the atoms along (0.9, 0.3, 0.3). Beyond that the crystal would leave this path. It may fail there, or turn into a less symmetric form that carries more, which wasn't followed.", "r2SCAN": 17.5, "PBEsol": 17.5, "RPBE": 13.0}], "agreement": {"margin": 2.0, "all methods": {"on_each_member's_sign": {"agree": 2, "disagree": 0}, "on_each_pair's_order": {"agree": 0, "disagree": 0, "too_close_to_tell": 1}}, "PBEsol against r2SCAN": {"on_each_member's_sign": {"agree": 2, "disagree": 0}, "on_each_pair's_order": {"agree": 0, "disagree": 0, "too_close_to_tell": 1}, "mean_difference": 0.0, "mean_absolute_difference_as_percent_of_the_mean_size": 0.0, "mean_absolute_difference_in_changes_between_members_as_percent_of_their_mean_size": null}, "RPBE against r2SCAN": {"on_each_member's_sign": {"agree": 2, "disagree": 0}, "on_each_pair's_order": {"agree": 0, "disagree": 0, "too_close_to_tell": 1}, "mean_difference": -3.8, "mean_absolute_difference_as_percent_of_the_mean_size": 21.7, "mean_absolute_difference_in_changes_between_members_as_percent_of_their_mean_size": null}}}]}